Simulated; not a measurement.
{"film": "amorphous In–Ga–Zn oxide (In:Ga:Zn = 1:1:4)", "defect": "one added F", "series": "Added F atoms in amorphous In–Ga–Zn oxide (In:Ga:Zn = 1:1:4), from site to site", "method": "Plane-wave PAW DFT in our DFT code, at the one k-point (¼, ¼, ¼) and at the film's own fixed lattice. r²SCAN found the structures, with the middle of a smooth cutoff at 330 eV in the searches and then at 540 eV. HSE06, DD-PBE0 and HISS are single points at those structures, at 510 eV. DD-PBE0 has 1/ε∞ = 0.272 of exact exchange, by the film's calculated ε∞, and HISS is a double range-separated hybrid. An even number of electrons was relaxed without spin, and then tested for a lower magnetic state in r²SCAN, but not in the hybrids. \"HSE06, relaxed\" is no single point, but has each structure converged again in HSE06. At each charge DFT relaxed starting structures about the site. Where a first round of those gave a form of the wanted sort, with an even number of electrons, a learned potential proposed more. The lowest form of that sort was taken, which needn't be the lowest in the cell. Where hops were searched, it then settled, step by step, into any lower minimum that it reaches with its charge kept, either over less than 0.2 eV or, if that minimum is no hop away, by a way no higher than its lowest hop. The film wasn't annealed about it. Only the ion F⁻ was searched, between the film's atoms or in the place of an O that it pushes out. The first starts lay within about 3.5 Å of the chosen O, and were followed wherever they relaxed to. A hop moves the defect by over 1.5 Å, or changes which anions are bonded to each other. It keeps its charge all the way, and in r²SCAN has a barrier back of at least 0.15 eV. Ways on which the charge leaves for a band weren't aimed at, and don't count. A move of under 2.5 Å counts only if the ion both loses a metal and gains one. Changing places with an O was hardly searched. A hop may only cross the void that it's in, and leaving that can take several times as much, so the lowest doesn't show how mobile it is. A hop's barrier is r²SCAN's highest saddle over the start, with no zero-point energy or correction for images. Where it has several, those within 0.1 eV of that one were tested too, and some lower ones, as where its prefactor is large. Its rate adds the waiting time over any of them that lengthens the wait by a quarter or more in some method. An untested one may still be the slowest. A rate is along that one way, and counts no time in any minimum but the start. A hop's end may fall further. A single hop may be undone, so these aren't the activation energies of diffusion. Climbing-image nudged elastic bands (NEBs) ran towards the likeliest neighbouring minima. A saddle was sought at each hump, and any that converged was relaxed down both sides, until saddles, or NEBs with no hump, joined the two ends, or a few rounds had run. The lowest hops found are given, with each sort of end in turn. Rates are from harmonic transition-state theory with quantum modes and no thermal expansion, times Skodje and Truhlar's tunnelling factor for a parabolic barrier. A prefactor is one saddle's rate divided by exp(−barrier/kT), so it includes the zero-point energy, which the barrier leaves out. Every method's rate has r²SCAN's prefactor, in which any other mode within 15 cm⁻¹ of zero counts as 15. The modes are the whole cell's, at the lower cutoff. Structures and charges are r²SCAN's. A way that was still unjoined after a few rounds of NEBs was dropped, unless those put it under every joined hop, in which case more were run. In, Ga and Zn count as bonded to O, F or N within 2.65, 2.35 and 2.5 Å, and to Cl within 0.35 more. Two anions are bonded within 2.1 Å, or 2.3 with Cl. A metal's count of O leaves out an added O₂. Its bond to O is broken or made if it passes that length by 0.15 Å on both sides.", "film's_making": "The film is modelled by 6 cubic, periodic and stoichiometric cells of 156 atoms, with no surface and no hydrogen of their own. A learned potential cooled each from a melt, at 10 K/ps from 1,900 to 700 K, at no pressure. 2 more of this film's cells were dropped for beginning to crystallise. r²SCAN relaxed the cells to zero pressure, though a cube keeps a shear stress of about 1 GPa, and aged them: it put a vacancy (neutral, and +2) or a proton at each O, or a hydride beside each metal atom, relaxed, undid that and relaxed again, and kept any form that was over 0.04 eV lower with no O–O or metal–metal bond. A wider search can still find lower ones. A sputtered or ALD film isn't made so, and its structure may differ.", "known_errors": "At 14 sites of seven such defects in two compositions, r²SCAN's search was repeated with about twice the starts and paths. Two, of F and Cl in an O's place, found lower starts and hadn't ended. Of the others' 14 lowest barriers, eight stayed within 0.05 eV, and six fell, by 3 to 23%, so a lower hop is often missed. Converged again in cells four times as large, in r²SCAN at the lower cutoff, 13 barriers moved by 0.06 eV (root mean square; 4% of their mean), and one of them by about 20%. Another, which moves 26 atoms, didn't converge there. At the same structures, 94 r²SCAN barriers, none of them O₂'s, differed in VASP by 0.05 eV (root mean square; 4% of their mean), and the oxide ion's by 9%. Against the RPA at the same structures, 131 barriers of F, Cl, N₂ and the oxide ion differed by 8% in r²SCAN, 4% in HSE06, 5% in DD-PBE0 and 14% in HISS (root mean squares, over their mean of 1.3 eV). These defects' prefactors weren't tested, and nor was the harmonic approximation.", "lab_check": "We know of no measured barrier or rate that is surely this defect's, so these values are unchecked.", "cell": {"atoms": "In12 Ga12 Zn48 O84", "side_Å": 12.55, "film's_density_g/cm³": 5.7}, "site": "cell 5, site 98, an O that was chosen at random, apart from its cell's others", "charges": [{"charge": "−1", "start": {"it_is": "a fluoride ion", "its_anions": [{"atom": "F", "its_metals_(and_how_many_O_each_has)": "Zn at 2.07 Å (3 O), In at 2.16 Å (5 O), Zn at 2.48 Å (4 O)", "Bader_charge_e": -0.8}]}, "search": "21 relaxations at neighbouring places, 17 NEBs and 19 saddles, some of which may be the same", "hops": [{"hop": "F moves to another place", "its_move_Å": 3.77, "its_metals": {"kept": "Zn", "lost": "InZn", "gained": "Zn"}, "saddles_on_the_way": 2, "film's_change": {"furthest_move": "F by 3.77 Å", "move_over_0.5_Å": "1 F, 1 Zn and 2 O", "bonds_broken": "5 Zn–O", "bonds_made": "1 In–O"}, "saddle": {"its_unstable_mode_moves_most": "F", "its_anions": [{"atom": "F", "its_metals_(and_how_many_O_each_has)": "Zn at 1.95 Å (3 O)", "Bader_charge_e": -0.81}], "atoms_within_3.5_Å_of_the_moving_F_xyz": "F 0.00 0.00 0.00; Zn 1.73 0.34 0.84; O 0.58 0.23 -2.53; O 0.84 1.55 2.07; Zn 1.90 -0.99 -1.75; Zn -2.70 0.24 -0.86; O -2.57 0.80 1.03; Zn -0.64 -1.25 -2.55; In -1.04 2.39 1.51; O 2.99 0.08 -0.57; In 0.04 2.26 -2.05; O -1.07 -1.05 2.88; O -2.38 -1.46 -1.82; O -0.70 3.30 -0.31; O 2.72 -1.19 1.80", "imaginary_wavenumber_cm⁻¹": 97}, "end": {"it_is": "a fluoride ion", "its_anions": [{"atom": "F", "its_metals_(and_how_many_O_each_has)": "Zn at 2.02 Å (3 O), Zn at 2.13 Å (4 O)", "Bader_charge_e": -0.8}]}, "end_over_the_start_eV": {"r²SCAN": 0.4, "HSE06": 0.39, "DD-PBE0": 0.4, "HISS": 0.42, "HSE06, relaxed": 0.39}, "barrier_eV": {"r²SCAN": 0.69, "HSE06": 0.72, "DD-PBE0": 0.74, "HISS": 0.81, "HSE06, relaxed": 0.73}, "barrier's_range_across_methods": {"eV": 0.12, "percent_of_their_mean": 16}, "zero-point_change_eV": -0.02, "rates": {"100 °C": {"prefactor_THz": 17.0, "log10_of_the_rate_per_second": {"r²SCAN": 4.0, "HSE06": 3.4, "DD-PBE0": 3.2, "HISS": 2.3, "HSE06, relaxed": 3.4}, "range_in_decades": 1.6}, "250 °C": {"prefactor_THz": 17.0, "log10_of_the_rate_per_second": {"r²SCAN": 6.6, "HSE06": 6.2, "DD-PBE0": 6.1, "HISS": 5.4, "HSE06, relaxed": 6.2}, "range_in_decades": 1.2}, "400 °C": {"prefactor_THz": 16.0, "log10_of_the_rate_per_second": {"r²SCAN": 8.1, "HSE06": 7.8, "DD-PBE0": 7.7, "HISS": 7.2, "HSE06, relaxed": 7.7}, "range_in_decades": 0.9}}}, {"hop": "F moves to another place", "its_move_Å": 4.26, "its_metals": {"kept": "none", "lost": "InZn2", "gained": "Zn3"}, "saddles_on_the_way": 2, "film's_change": {"furthest_move": "F by 4.26 Å", "move_over_0.5_Å": "1 F, 1 O and 1 Zn", "bonds_broken": "3 Zn–O", "bonds_made": "1 In–O"}, "saddle": {"its_unstable_mode_moves_most": "F", "its_anions": [{"atom": "F", "its_metals_(and_how_many_O_each_has)": "Zn at 2.06 Å (3 O), Zn at 2.22 Å (3 O), Zn at 2.42 Å (4 O)", "Bader_charge_e": -0.81}], "atoms_within_3.5_Å_of_the_moving_F_xyz": "F 0.00 0.00 0.00; Zn 0.13 -0.06 2.06; Zn -1.98 0.30 -0.96; Zn 0.98 0.74 -2.09; Zn 2.55 -0.64 0.14; O -0.86 0.31 -2.47; O 1.70 -1.05 1.88; O -1.87 2.01 -0.18; O -1.70 -0.15 2.47; O 1.25 2.55 -1.32; O 1.13 -2.97 0.00; O 2.68 -0.20 -1.88; In -2.32 1.79 1.82; Zn -0.60 3.17 -1.24", "imaginary_wavenumber_cm⁻¹": 74}, "end": {"it_is": "a fluoride ion", "its_anions": [{"atom": "F", "its_metals_(and_how_many_O_each_has)": "Zn at 2.08 Å (4 O), Zn at 2.09 Å (3 O), Zn at 2.13 Å (4 O)", "Bader_charge_e": -0.8}]}, "end_over_the_start_eV": {"r²SCAN": 0.44, "HSE06": 0.47, "DD-PBE0": 0.48, "HISS": 0.52, "HSE06, relaxed": 0.47}, "barrier_eV": {"r²SCAN": 0.71, "HSE06": 0.74, "DD-PBE0": 0.76, "HISS": 0.81, "HSE06, relaxed": 0.74}, "barrier's_range_across_methods": {"eV": 0.1, "percent_of_their_mean": 13}, "zero-point_change_eV": -0.02, "rates": {"100 °C": {"prefactor_THz": 15.0, "log10_of_the_rate_per_second": {"r²SCAN": 3.5, "HSE06": 3.1, "DD-PBE0": 2.9, "HISS": 2.2, "HSE06, relaxed": 3.1}, "range_in_decades": 1.3}, "250 °C": {"prefactor_THz": 15.0, "log10_of_the_rate_per_second": {"r²SCAN": 6.3, "HSE06": 6.0, "DD-PBE0": 5.8, "HISS": 5.3, "HSE06, relaxed": 6.0}, "range_in_decades": 0.9}, "400 °C": {"prefactor_THz": 15.0, "log10_of_the_rate_per_second": {"r²SCAN": 7.8, "HSE06": 7.6, "DD-PBE0": 7.4, "HISS": 7.1, "HSE06, relaxed": 7.6}, "range_in_decades": 0.7}}}], "barriers_of_the_other_hops_that_were_found,_in_r²SCAN_at_the_lower_cutoff_eV": [1.07, 2.64]}], "note_on_the_runs": "A run of rough relaxations has up to four, with the time of all and the steps of the longest.", "run_times": ["rough r²SCAN relaxations of a search, in our DFT code, 6 runs (157 atoms): 185 to 681 s each on 4 vCPUs (AMD EPYC, Intel Xeon).", "rough r²SCAN bands, with their saddles and descents, in our DFT code, 17 runs (157 atoms): 631 to 7,071 s each on 4 vCPUs (AMD EPYC, Intel Xeon).", "r²SCAN saddle search and single point, in our DFT code, 2 runs (157 atoms): 520 to 767 s each on 8 vCPUs (Intel Xeon).", "single points in HSE06, DD-PBE0, HISS, with the search for lower states, in our DFT code, 2 runs (157 atoms): 38 to 41 s each on one H100.", "HSE06 saddle search and single point, in our DFT code, 2 runs (157 atoms): 25 to 26 s each on one H100.", "r²SCAN relaxation and single point, in our DFT code, 2 runs (157 atoms): 179 to 402 s each on 8 vCPUs (Intel Xeon).", "single points in HSE06, DD-PBE0, HISS, with the search for lower states, in our DFT code, 2 runs (157 atoms): 862 to 1,634 s each on 16 vCPUs (AMD EPYC, Intel Xeon).", "HSE06 relaxation and single point, in our DFT code (157 atoms): 338 s on 16 vCPUs (AMD EPYC).", "the whole cell's rough r²SCAN force constants, by finite differences, in our DFT code, 3 runs (157 atoms): 12,517 to 23,446 s each on 4 vCPUs (AMD EPYC, Intel Xeon).", "HSE06 relaxation and single point, in our DFT code (157 atoms): 31 s on one H100."]}